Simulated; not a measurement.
{"formula": "Y4PdO7", "space_group": "P-1", "property": "Bader charges", "method": {"name": "r²SCAN, with Bader's analysis of the density", "program": "our DFT code", "known_error": "In our tests on over 100 crystals, our DFT code's and VASP's mean charges of an element differed by 0.01 e in the median, and by about 0.3 e at most, in perchlorates, where our DFT code's match a calculation with all the electrons."}, "notes": ["Sites are numbered by element in the order of the structure's list, and are given only where an element's atoms differ by 0.05 e or more.", "A Bader charge is not an oxidation state: in a salt it's usually smaller, and in an alloy it also counts how the atoms share the space.", "Our own script averages the atoms' charges, and gives any maximum of the density on a bond between two like atoms of a non-metal or metalloid to those atoms.", "The remaining notes are on the crystal's structure and ground state.", "In our tests on compounds of Rh, Ir, Pd, Pt or Au with oxygen or a halogen, the gap in r²SCAN was typically 30 to 50% narrower than HSE06's, which may itself be too wide."], "structure": {"cell": {"a": 6.7, "b": 7.041, "c": 7.697, "alpha": 68.47, "beta": 71.49, "gamma": 84.56}, "sites": [["Y", "2i", 0.2095, 0.6226, 0.2867], ["Y", "2i", 0.2088, 0.6013, 0.7684], ["Y", "2i", 0.337, 0.1746, 0.1191], ["Y", "2i", 0.368, 0.1426, 0.6453], ["Pd", "1a", 0, 0, 0], ["Pd", "1b", 0, 0, 0.5], ["O", "2i", 0.0598, 0.9251, 0.759], ["O", "2i", 0.151, 0.4086, 0.5979], ["O", "2i", 0.1583, 0.4624, 0.1001], ["O", "2i", 0.2633, 0.8523, 0.412], ["O", "2i", 0.3018, 0.9291, 0.9949], ["O", "2i", 0.4388, 0.3464, 0.797], ["O", "2i", 0.4928, 0.2069, 0.3254]], "relaxed_in": "r²SCAN", "starting_structure": "a guess, made by putting other elements into another crystal's structure, and relaxing or resizing it with learned potentials"}, "values": {"mean_charges_e": {"Y": 2.21, "Pd": 0.74, "O": -1.37}, "charges_of_unlike_sites_e": {"O1": -1.17, "O2": -1.46, "O3": -1.46, "O4": -1.3, "O5": -1.3, "O6": -1.44, "O7": -1.45}, "mean_basin_volumes_Å3": {"Y": 12.4, "Pd": 16.4, "O": 13.5}}, "ground_state": {"method": "r²SCAN", "program": "our DFT code", "energy_above_hull_meV_per_atom": 20, "magnetic_order": "none"}, "run_times": {"this_property": ["Our DFT code, r²SCAN single point with Bader charges (24 atoms, 140 k-points): 25 s on 16 vCPUs (AMD EPYC)."]}}